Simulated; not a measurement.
{"material": "Cmcm TlI(001) on F-43m SiGe(110)", "family": "junctions of semiconductors and insulators", "design": {"substrate": "SiGe", "film": "TlI", "fit": 1}, "method": "One abrupt interface between two stoichiometric slabs in vacuum, at 0 K, with the film strained to the substrate. Indices are on the axes of each space group's standard setting. Each crystal was relaxed beforehand in r²SCAN+rVV10 in VASP. The learned potential PET-MAD ranked its faces and endings, and with D3 chose the arrangement, and but for magnetic metals and some other magnets set the film's thinning and inner displacements and each slab's far face, which DFT holds as they are. r²SCAN+rVV10 in our DFT code (PAW, 480 eV, dipole correction) relaxed up to 6 Å on each side of the interface, and the same atoms of each slab alone, for up to three pairs of endings. The values are those of the pair with the highest work of separation less the cost of its two cuts, which is the potential's less what the bare slabs gain in DFT. Band edges are those of the unstrained bulk crystals in HSE06, plus any spin–orbit shift, lined up by the atoms' potentials in each slab's middle, and followed to the interface along any field there. The spin–orbit shifts of TlI are HSE06's own, on that build. They're how far the whole zone's edges move, against the mean potential, when the coupling is turned on. The spin–orbit shifts of SiGe are from r²SCAN in VASP. A bare slab's levels follow its field only until a band edge reaches the Fermi level, but the dipole follows it all the way, as the joined cell's levels do.", "check_against_measurements": {"summary": "The valence offsets were compared with published measurements on 103 pairs, whatever face was measured, and the conduction offsets on 40, many of them derived from measured gaps. They were 0.91 and 0.93 eV off (root mean square). Half of the valence offsets were within 0.38 eV, but 19 missed by over 1 eV, and the worst by 3.9 eV. Sorted afterwards, those with a face that is said to be made neutral by a partly filled plane, or with a warning of a field, did no better than predicting no change, and those with a gap of over 6 eV were about 1.2 eV off. The work and the dipole are unchecked. About a fifth of the library was added after this comparison: most of its magnets, ordered alloys and semimetals, every crystal of over 24 atoms, and those with Pr, Nd or a noble gas.", "properties": {"valence offset": {"bar": "missed, with a mean error in a change of 0.92 eV, against a bar of 0.35 and 1.76 for predicting no change", "least_change_taken_as_resolved": "0.95 eV"}, "conduction offset": {"bar": "missed, with a mean error in a change of 0.70 eV, against a bar of 0.35 and 1.42 for predicting no change", "least_change_taken_as_resolved": "0.95 eV"}}}, "known_limit": "Our DFT code often warns that a k-mesh, which is shifted off Γ, lacks the crystal's symmetry. For 107 bulk crystals with that warning, the HSE06 gaps were within 0.1 eV of VASP's. Its effect on the slabs is untested.", "warnings": ["Nothing tests how far the two crystals would react in time, or whether this interface could be grown. Other faces, endings or oxygen contents can give very different values."], "caution": "Some of these results are doubtful; see the notes after them.", "substrate": {"formula": "SiGe", "space_group": "F-43m", "lattice_lengths_A": [5.53, 5.53, 5.53], "face": "(110)", "cells_in_the_ending": 1, "outer_planes_before_relaxing": "SiGe, SiGe at 2.0 Å", "on_the_relaxed_bare_face": "each element's outermost atom lies at a depth of 0.0 Å for Ge and 0.8 Å for Si", "hse06_gap_eV": 1.01, "r2scan_rvv10_gap_without_spin_orbit_coupling_eV": 0.72, "spin_orbit_coupling_included": true, "bare_ionisation_energy_eV": 5.13, "bare_electron_affinity_eV": 4.12}, "film": {"formula": "TlI", "space_group": "Cmcm", "lattice_lengths_A": [4.593, 12.852, 5.215], "face": "(001)", "cells_in_the_ending": 1, "outer_planes_before_relaxing": "TlI, TlI at 2.6 Å", "on_the_relaxed_bare_face": "each element's outermost atom lies at a depth of 0.0 Å for I and 0.1 Å for Tl", "note": "The lattice lengths are the unstrained crystal's, and the bare levels the strained film's.", "hse06_gap_eV": 2.14, "r2scan_rvv10_gap_without_spin_orbit_coupling_eV": 2.4, "spin_orbit_coupling_included": true, "bare_ionisation_energy_eV": 5.64, "bare_electron_affinity_eV": 3.5}, "fit": "3 cells of TlI(001) on 4 of SiGe(110), with [110] along [1-1-2], in 86.5 Å² and 146 atoms; the film is strained by −0.6% and −1.7% in the plane and +1.6% along its normal", "values": {"valence_offset_eV": -1.35, "conduction_offset_eV": -0.22, "work_of_separation_J_per_m2": 0.62, "shortest_distance_across_A": 2.56, "interface_dipole_eV": -0.78, "alignment": "staggered (type II), with the lower conduction edge in TlI and the higher valence edge in SiGe"}, "standard_errors": {}, "definitions": {"valence_offset_eV": "The film's valence edge less the substrate's.", "conduction_offset_eV": "The film's conduction edge less the substrate's.", "work_of_separation_J_per_m2": "The energy to part the interface into two relaxed slabs, with the film still strained.", "shortest_distance_across_A": "The shortest distance between an atom of the substrate and one of the film.", "interface_dipole_eV": "How far joining raises the film's levels against the substrate's, from where a common vacuum level puts them."}, "search": ["the learned potential PET-MAD, with D3's dispersion, relaxed 32 placings, and has a work of separation of 0.61 J/m² for this one", "SiGe ends, before relaxing and in one cell of its face, in SiGe, SiGe at 2.0 Å", "TlI ends, before relaxing and in one cell of its face, in TlI, TlI at 2.6 Å", "the far face of SiGe, away from the interface, is capped with hydrogen, which the count of atoms includes"], "other_endings": [], "bonding": "shortest distance across 2.56 Å (I–Si, the film's atom first); contacts within 1.17 times their covalent radii and 0.7 Å of both atoms' shortest: I–Si 2.3 per nm² at 2.56–2.66 Å, I–Ge 1.2 per nm² at 2.73 Å, Tl–Ge 2.3 per nm² at 2.80–2.99 Å, Tl–Si 2.3 per nm² at 2.80–2.87 Å", "structure": {"cell_A": [[3.911, 5.53, 0.0], [-11.732, 5.53, 0.0], [0.0, 0.0, 56.0]], "symbols": "Ge Si Ge Si Ge Si Ge Si Ge Si Ge Si Ge Si Ge Si Ge Si Ge Si Ge Si Ge Si H H Ge Si Ge Si Ge Si Ge Si Ge Si Ge Si Ge Si Ge Si Ge Si Ge Si Ge Si Ge Si H H Ge Si Ge Si Ge Si Ge Si Ge Si Ge Si Ge Si Ge Si Ge Si Ge Si Ge Si Ge Si H H Ge Si Ge Si Ge Si Ge Si Ge Si Ge Si Ge Si Ge Si Ge Si Ge Si Ge Si Ge Si H H Tl I Tl I Tl I Tl I Tl I Tl I Tl I Tl I Tl I Tl I Tl I Tl I Tl I Tl I Tl I Tl I Tl I Tl I Tl I Tl I Tl I", "substrate_atoms": 104, "positions_from_the_learned_potential_A": [[-5.86, 8.28, 8.63], [-3.9, 6.93, 8.61], [-7.81, 5.53, 10.55], [-5.86, 9.68, 10.55], [-5.86, 8.3, 12.5], [-7.82, 6.91, 12.5], [-7.82, 5.53, 14.46], [-5.87, 9.68, 14.46], [-5.87, 8.3, 16.41], [-7.82, 6.91, 16.41], [3.91, 5.53, 18.37], [-5.87, 9.68, 18.37], [-5.87, 8.3, 20.32], [-7.82, 6.91, 20.32], [-7.82, 5.53, 22.28], [-5.87, 9.68, 22.28], [-5.87, 8.3, 24.23], [-7.82, 6.91, 24.23], [-7.81, 5.52, 26.17], [-5.87, 9.69, 26.19], [-5.86, 8.23, 28.08], [-7.84, 6.89, 28.13], [-7.74, 5.56, 30.11], [-5.75, 9.71, 29.95], [-5.86, 9.17, 7.38], [-3.9, 6.05, 7.4], [-1.95, 8.28, 8.63], [0.01, 6.93, 8.61], [-3.9, 5.53, 10.55], [-5.86, 4.15, 10.55], [-5.86, 2.77, 12.5], [-3.91, 6.91, 12.5], [-3.91, 5.53, 14.46], [-5.87, 4.15, 14.46], [-5.87, 2.77, 16.41], [-3.91, 6.91, 16.41], [-7.82, 5.53, 18.37], [-5.87, 4.15, 18.37], [-5.87, 2.77, 20.32], [-3.91, 6.91, 20.32], [-3.91, 5.53, 22.28], [-5.87, 4.15, 22.28], [-5.87, 2.77, 24.23], [-3.91, 6.91, 24.23], [-3.89, 5.53, 26.18], [-5.85, 4.15, 26.18], [-5.86, 2.82, 28.16], [-3.88, 6.91, 28.14], [-3.93, 5.77, 30.22], [-5.78, 4.2, 30.14], [-5.86, 3.64, 7.38], [0.01, 6.05, 7.4], [-9.77, 8.28, 8.63], [-7.81, 6.93, 8.61], [-11.72, 5.53, 10.55], [1.96, 4.15, 10.55], [-9.77, 8.3, 12.5], [0.0, 1.38, 12.5], [0.0, 0.0, 14.46], [1.96, 4.15, 14.46], [1.96, 2.77, 16.41], [-0.0, 1.38, 16.41], [-0.0, 5.53, 18.37], [1.96, 4.15, 18.37], [1.96, 2.77, 20.32], [-0.0, 1.38, 20.32], [0.0, 0.0, 22.28], [1.96, 4.15, 22.28], [1.96, 2.77, 24.23], [-0.0, 1.38, 24.23], [3.89, 5.54, 26.21], [1.93, 4.15, 26.18], [1.95, 2.76, 28.12], [-0.02, 1.41, 28.17], [-7.88, 10.85, 29.97], [1.83, 4.07, 30.12], [1.96, 3.64, 7.38], [-7.81, 6.05, 7.4], [-1.95, 2.75, 8.63], [0.01, 1.4, 8.61], [0.01, 5.53, 10.55], [-1.95, 4.15, 10.55], [-1.95, 2.77, 12.5], [0.0, 6.91, 12.5], [-0.0, 5.53, 14.46], [-1.96, 4.15, 14.46], [-1.96, 2.77, 16.41], [-0.0, 6.91, 16.41], [-3.91, 5.53, 18.37], [-1.96, 4.15, 18.37], [-1.96, 2.77, 20.32], [-0.0, 6.91, 20.32], [-0.0, 5.53, 22.28], [-1.96, 4.15, 22.28], [-1.96, 2.77, 24.23], [-0.0, 6.91, 24.23], [-0.02, 5.54, 26.21], [-1.96, 4.12, 26.23], [-2.0, 2.75, 28.23], [-0.04, 6.88, 28.21], [-0.03, 5.68, 30.3], [-2.02, 4.37, 30.02], [-1.95, 3.64, 7.38], [0.01, 0.52, 7.4], [-5.15, 2.66, 48.57], [-2.34, 4.63, 48.62], [-0.87, 2.91, 46.01], [0.33, 6.54, 45.99], [-5.26, 2.61, 43.27], [-2.52, 4.5, 43.27], [-0.88, 2.88, 40.62], [0.29, 6.51, 40.62], [-5.26, 2.61, 37.97], [-2.52, 4.5, 37.97], [-0.93, 2.81, 35.57], [0.19, 6.6, 35.45], [-2.02, 7.58, 32.01], [-2.54, 3.44, 32.4], [1.37, 4.5, 48.57], [0.27, 0.95, 48.62], [-9.99, 4.75, 46.01], [-8.79, 8.38, 45.99], [1.26, 4.46, 43.27], [0.08, 0.81, 43.27], [-10.01, 4.72, 40.62], [-8.83, 8.36, 40.62], [1.26, 4.46, 37.97], [0.08, 0.81, 37.97], [-9.88, 4.75, 35.33], [-8.84, 8.27, 35.34], [0.82, 4.45, 33.05], [-0.01, 0.67, 32.53], [-7.76, 6.34, 48.57], [-4.95, 8.32, 48.62], [-3.47, 6.59, 46.01], [-6.19, 4.69, 45.99], [-7.86, 6.3, 43.27], [-5.13, 8.18, 43.27], [-3.49, 6.56, 40.62], [-6.23, 4.67, 40.62], [-7.86, 6.3, 37.97], [-5.13, 8.18, 37.97], [-3.53, 6.43, 35.0], [-6.41, 4.48, 35.09], [-8.74, 7.53, 31.92], [-5.58, 8.5, 32.2]], "relaxed_positions_A": [[-5.86, 8.28, 8.63], [-3.9, 6.93, 8.61], [-7.81, 5.53, 10.55], [-5.86, 9.68, 10.55], [-5.86, 8.3, 12.5], [-7.82, 6.91, 12.5], [-7.82, 5.53, 14.46], [-5.87, 9.68, 14.46], [-5.87, 8.3, 16.41], [-7.82, 6.91, 16.41], [3.91, 5.53, 18.37], [-5.87, 9.68, 18.37], [-5.87, 8.3, 20.32], [-7.82, 6.91, 20.32], [-7.82, 5.53, 22.28], [-5.87, 9.68, 22.28], [-5.87, 8.3, 24.23], [-7.82, 6.91, 24.23], [-7.8, 5.5, 26.16], [-5.87, 9.69, 26.18], [-5.83, 8.21, 28.05], [-7.82, 6.88, 28.1], [-7.68, 5.44, 30.01], [-5.76, 9.67, 29.93], [-5.86, 9.17, 7.38], [-3.9, 6.05, 7.4], [-1.95, 8.28, 8.63], [0.01, 6.93, 8.61], [-3.9, 5.53, 10.55], [-5.86, 4.15, 10.55], [-5.86, 2.77, 12.5], [-3.91, 6.91, 12.5], [-3.91, 5.53, 14.46], [-5.87, 4.15, 14.46], [-5.87, 2.77, 16.41], [-3.91, 6.91, 16.41], [-7.82, 5.53, 18.37], [-5.87, 4.15, 18.37], [-5.87, 2.77, 20.32], [-3.91, 6.91, 20.32], [-3.91, 5.53, 22.28], [-5.87, 4.15, 22.28], [-5.87, 2.77, 24.23], [-3.91, 6.91, 24.23], [-3.89, 5.54, 26.18], [-5.83, 4.14, 26.2], [-5.88, 2.86, 28.21], [-3.85, 6.89, 28.15], [-3.9, 5.81, 30.26], [-5.68, 4.14, 30.3], [-5.86, 3.64, 7.38], [0.01, 6.05, 7.4], [-9.77, 8.28, 8.63], [-7.81, 6.93, 8.61], [-11.72, 5.53, 10.55], [1.96, 4.15, 10.55], [-9.77, 8.3, 12.5], [0.0, 1.38, 12.5], [0.0, 0.0, 14.46], [1.96, 4.15, 14.46], [1.96, 2.77, 16.41], [0.0, 1.38, 16.41], [0.0, 5.53, 18.37], [1.96, 4.15, 18.37], [1.96, 2.77, 20.32], [0.0, 1.38, 20.32], [0.0, 0.0, 22.28], [1.96, 4.15, 22.28], [1.96, 2.77, 24.23], [0.0, 1.38, 24.23], [3.9, 5.53, 26.2], [1.93, 4.17, 26.17], [1.96, 2.76, 28.1], [-0.02, 1.42, 28.15], [-7.84, 10.85, 29.92], [1.85, 4.12, 30.06], [1.96, 3.64, 7.38], [-7.81, 6.05, 7.4], [-1.95, 2.75, 8.63], [0.01, 1.4, 8.61], [0.01, 5.53, 10.55], [-1.95, 4.15, 10.55], [-1.95, 2.77, 12.5], [0.0, 6.91, 12.5], [0.0, 5.53, 14.46], [-1.96, 4.15, 14.46], [-1.96, 2.77, 16.41], [0.0, 6.91, 16.41], [-3.91, 5.53, 18.37], [-1.96, 4.15, 18.37], [-1.96, 2.77, 20.32], [0.0, 6.91, 20.32], [0.0, 5.53, 22.28], [-1.96, 4.15, 22.28], [-1.96, 2.77, 24.23], [0.0, 6.91, 24.23], [-0.03, 5.56, 26.22], [-1.96, 4.13, 26.23], [-2.01, 2.75, 28.24], [-0.05, 6.9, 28.22], [-0.03, 5.7, 30.34], [-2.02, 4.38, 30.01], [-1.95, 3.64, 7.38], [0.01, 0.52, 7.4], [-5.14, 2.6, 48.44], [-2.33, 4.58, 48.49], [-0.86, 2.85, 45.87], [0.34, 6.48, 45.85], [-5.25, 2.56, 43.14], [-2.52, 4.44, 43.13], [-0.88, 2.82, 40.48], [0.3, 6.46, 40.49], [-5.25, 2.56, 37.84], [-2.52, 4.44, 37.83], [-0.89, 2.77, 35.42], [0.25, 6.56, 35.46], [-2.07, 7.54, 32.2], [-2.6, 3.42, 32.42], [1.37, 4.44, 48.44], [0.27, 0.89, 48.49], [-9.99, 4.7, 45.87], [-8.79, 8.32, 45.85], [1.27, 4.4, 43.14], [0.09, 0.75, 43.13], [-10.0, 4.67, 40.48], [-8.83, 8.3, 40.49], [1.27, 4.4, 37.84], [0.09, 0.75, 37.83], [-9.85, 4.7, 35.16], [-8.8, 8.16, 35.0], [0.69, 4.52, 32.99], [0.06, 0.73, 32.48], [-7.75, 6.29, 48.44], [-4.94, 8.27, 48.49], [-3.47, 6.54, 45.87], [-6.18, 4.64, 45.85], [-7.86, 6.24, 43.14], [-5.12, 8.13, 43.13], [-3.48, 6.51, 40.48], [-6.22, 4.62, 40.49], [-7.86, 6.24, 37.84], [-5.12, 8.13, 37.83], [-3.5, 6.39, 35.03], [-6.35, 4.5, 35.09], [-8.79, 7.52, 31.52], [-5.65, 8.39, 32.15]], "largest_force_eV_per_A": 0.021}, "notes_on_the_results": {"warnings": ["Alone, the slab of SiGe has states deep in its gap, as a face that isn't fully reconstructed does. Its bare levels, the dipole and the work may therefore be far from a real surface's, and so may the line-up where the crystals hardly bond.", "The joined cell has rearranged, moving an atom of Tl in TlI by 1.9 Å, and another search could end elsewhere.", "The comparison with measurements had no search of the whole zone, and took every spin–orbit shift from r²SCAN, so it doesn't test how the edges of TlI are found here."]}, "run_times": ["structure search with the learned potential PET-MAD and D3 (146 atoms): 338 s on 16 vCPUs (AMD EPYC).", "r²SCAN+rVV10 potentials and edges of a bulk crystal in our DFT code, 2 runs (2 to 4 atoms): 3 to 6 s each on 16 vCPUs (AMD EPYC).", "HSE06 band edges of a bulk crystal in our DFT code, 2 runs (2 to 4 atoms): 4 to 13 s each on 16 vCPUs (AMD EPYC).", "r²SCAN+rVV10 relaxation of a slab in our DFT code, 3 runs (42 to 146 atoms): 71 to 804 s each on 16 vCPUs (Intel Xeon).", "r²SCAN+rVV10 single point of a slab in our DFT code, 3 runs (42 to 146 atoms): 70 to 164 s each on 16 vCPUs (Intel Xeon).", "HSE06 band edges of SiGe, at listed points and over the zone, in our DFT code (2 atoms): 6 s on 16 vCPUs (AMD EPYC).", "HSE06 band edges of TlI, at listed points and over the zone, in our DFT code (4 atoms): 14 s on 16 vCPUs (Intel Xeon).", "HSE06 band edges of TlI over the zone, without and with spin–orbit coupling, each started from r²SCAN, in our DFT code (4 atoms): 87 s on 16 vCPUs (Intel Xeon)."]}